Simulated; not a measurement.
{"solid": "NbBr4", "about": "A crystal that was tested as a rival to conductors in their atomic layer deposition. It may be unstable, or no solid at these temperatures. It was relaxed from a database's structure, with no shaking. No other forms were searched, so this needn't be the lowest or the usual one.", "method": "Plane-wave PAW DFT, with no Hubbard U or spin–orbit coupling. rev-vdW-DF2 made the structures, and the other functionals are single points on those. Each energy had a search for lower electronic states, and is extrapolated to no smearing. optB88-vdW is close kin to rev-vdW-DF2, so their agreement shows little, and RPBE has no dispersion, which leaves layered and molecular crystals strained or unbound. Every functional's thermal terms come from rev-vdW-DF2's harmonic phonons (by phonopy), at a fixed volume, with no electronic, magnetic or configurational entropy. Melting, sublimation and other changes of phase are ignored.", "lab_check": "This sort of solid hasn't been checked against measurements here.", "formation_in_eV_an_atom": {"from": "solid Nb and Br₂ as an ideal gas at 1 bar", "static_energy": {"rev-vdW-DF2": -1.165, "r²SCAN+rVV10": -1.306, "optB88-vdW": -1.244, "RPBE": -0.872}, "agreement_on_that": "The methods agree on the sign, and range over 0.43 eV an atom, or 38% of their mean.", "enthalpy_at_298_K": {"rev-vdW-DF2": -1.149, "r²SCAN+rVV10": -1.289, "optB88-vdW": -1.228, "RPBE": -0.855}, "free_energy_at_200_°C": {"rev-vdW-DF2": -0.836, "r²SCAN+rVV10": -0.976, "optB88-vdW": -0.915, "RPBE": -0.543}, "free_energy_at_300_°C": {"rev-vdW-DF2": -0.772, "r²SCAN+rVV10": -0.913, "optB88-vdW": -0.851, "RPBE": -0.479}, "free_energy_at_400_°C": {"rev-vdW-DF2": -0.709, "r²SCAN+rVV10": -0.85, "optB88-vdW": -0.788, "RPBE": -0.416}}, "in_rev-vdW-DF2": {"space_group": "C2/m (12)", "volume_in_Å³_an_atom": 29.24, "shortest_distances_in_Å": {"Br–Nb": 2.476, "Nb–Nb": 3.11}, "structure": {"cell": {"a_Å": 7.19, "b_Å": 7.19, "c_Å": 8.744, "alpha": 125.141, "beta": 125.141, "gamma": 59.909}, "fractional_positions": "Nb 0.2166 0.7834 0.0000; Nb 0.7834 0.2166 0.0000; Br 0.2187 0.2187 0.1772; Br 0.7813 0.7813 0.8228; Br 0.2785 0.7891 0.3120; Br 0.2109 0.7215 0.6880; Br 0.7215 0.2109 0.6880; Br 0.7891 0.2785 0.3120; Br 0.6901 0.6901 0.1550; Br 0.3099 0.3099 0.8450"}, "phonons": {"atoms_in_the_supercell": 30, "highest_in_cm⁻¹_with_no_LO–TO_splitting": 287, "zero_point_energy_in_eV_an_atom": 0.024, "entropy_at_298_K_in_J/K_a_mole_of_formula_units": 206.8}}, "Kohn–Sham_gap_in_eV_on_the_k-mesh,_which_can_miss_the_band_edges_or_a_crossing": {"rev-vdW-DF2": 0.79, "r²SCAN+rVV10": 1.05, "optB88-vdW": 0.81, "RPBE": 0.84}, "run_times": ["rev-vdW-DF2 relaxation of a crystal (10 atoms): 12 s on 16 vCPUs (AMD EPYC).", "rev-vdW-DF2 single point, with a search for lower electronic states (10 atoms): 17 s on 16 vCPUs (AMD EPYC).", "r²SCAN+rVV10 single point, with a search for lower electronic states (10 atoms): 27 s on 16 vCPUs (AMD EPYC).", "optB88-vdW single point, with a search for lower electronic states (10 atoms): 16 s on 16 vCPUs (AMD EPYC).", "RPBE single point, with a search for lower electronic states (10 atoms): 12 s on 16 vCPUs (AMD EPYC).", "rev-vdW-DF2 forces for phonopy's finite displacements, in the DFT code (30 atoms): 51 s on 16 vCPUs (AMD EPYC)."]}